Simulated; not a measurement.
{"series": "The (110) films of Mo3Si (A15) with both faces ending in Si", "what_changes": "the thickness", "about": "These values are gathered from the members' own records, and the series may have further members that aren't given here. A pair of members is compared in the methods that have both. The methods disagree on it if two put it in opposite orders, each by more than any stated margin, and it's otherwise too close to tell if one is within that margin. Signs are counted likewise. A percentage is null where the mean size is within the margin. Agreement between methods doesn't show that they're right.", "quantities": [{"quantity": "the ballistic conductance per area along [001], in 1/(fΩ m²)", "methods_and_checks": ["Plane-wave DFT in VASP, for perfect, free-standing cuts through the crystal, relaxed in r²SCAN in their shortest repeat, and scaled to each other method's lattice. PBEsol+SOC has spin–orbit coupling. Sizes are nominal. The ballistic conductance counts the open channels at 300 K, and isn't a resistivity. It hasn't been checked against measurements."], "members": [{"member": "0.43 nm, of Mo6Si4", "r²SCAN": 0.516, "PBEsol": 0.566, "RPBE": 0.538, "PBEsol+SOC": 0.562}, {"member": "0.78 nm, of Mo12Si6", "r²SCAN": 0.527, "PBEsol": 0.55, "RPBE": 0.525, "PBEsol+SOC": 0.507}, {"member": "1.12 nm, of Mo18Si8", "r²SCAN": 0.576, "PBEsol": 0.569, "RPBE": 0.559, "PBEsol+SOC": 0.523}], "agreement": {"margin": 0.02, "all methods": {"on_each_member's_sign": {"agree": 3, "disagree": 0}, "on_each_pair's_order": {"agree": 0, "disagree": 1, "too_close_to_tell": 2}}, "PBEsol against r²SCAN": {"on_each_member's_sign": {"agree": 3, "disagree": 0}, "on_each_pair's_order": {"agree": 0, "disagree": 0, "too_close_to_tell": 3}, "mean_difference": 0.022, "mean_absolute_difference_as_percent_of_the_mean_size": 4.9, "mean_absolute_difference_in_changes_between_members_as_percent_of_their_mean_size": 95.0}, "RPBE against r²SCAN": {"on_each_member's_sign": {"agree": 3, "disagree": 0}, "on_each_pair's_order": {"agree": 2, "disagree": 0, "too_close_to_tell": 1}, "mean_difference": 0.001, "mean_absolute_difference_as_percent_of_the_mean_size": 2.5, "mean_absolute_difference_in_changes_between_members_as_percent_of_their_mean_size": 65.0}, "PBEsol+SOC against r²SCAN": {"on_each_member's_sign": {"agree": 3, "disagree": 0}, "on_each_pair's_order": {"agree": 0, "disagree": 1, "too_close_to_tell": 2}, "mean_difference": -0.009, "mean_absolute_difference_as_percent_of_the_mean_size": 7.4, "mean_absolute_difference_in_changes_between_members_as_percent_of_their_mean_size": 165.0}}}, {"quantity": "the ballistic conductance per area along [1-10], in 1/(fΩ m²)", "methods_and_checks": ["Plane-wave DFT in VASP, for perfect, free-standing cuts through the crystal, relaxed in r²SCAN in their shortest repeat, and scaled to each other method's lattice. PBEsol+SOC has spin–orbit coupling. Sizes are nominal. The ballistic conductance counts the open channels at 300 K, and isn't a resistivity. It hasn't been checked against measurements."], "members": [{"member": "0.43 nm, of Mo6Si4", "r²SCAN": 0.773, "PBEsol": 0.788, "RPBE": 0.791, "PBEsol+SOC": 0.787}, {"member": "0.78 nm, of Mo12Si6", "r²SCAN": 0.502, "PBEsol": 0.523, "RPBE": 0.498, "PBEsol+SOC": 0.496}, {"member": "1.12 nm, of Mo18Si8", "r²SCAN": 0.43, "PBEsol": 0.458, "RPBE": 0.429, "PBEsol+SOC": 0.421}], "agreement": {"margin": 0.02, "all methods": {"on_each_member's_sign": {"agree": 3, "disagree": 0}, "on_each_pair's_order": {"agree": 3, "disagree": 0}}, "PBEsol against r²SCAN": {"on_each_member's_sign": {"agree": 3, "disagree": 0}, "on_each_pair's_order": {"agree": 3, "disagree": 0}, "mean_difference": 0.0213, "mean_absolute_difference_as_percent_of_the_mean_size": 3.8, "mean_absolute_difference_in_changes_between_members_as_percent_of_their_mean_size": 3.8}, "RPBE against r²SCAN": {"on_each_member's_sign": {"agree": 3, "disagree": 0}, "on_each_pair's_order": {"agree": 3, "disagree": 0}, "mean_difference": 0.00433, "mean_absolute_difference_as_percent_of_the_mean_size": 1.3, "mean_absolute_difference_in_changes_between_members_as_percent_of_their_mean_size": 6.4}, "PBEsol+SOC against r²SCAN": {"on_each_member's_sign": {"agree": 3, "disagree": 0}, "on_each_pair's_order": {"agree": 3, "disagree": 0}, "mean_difference": -0.000333, "mean_absolute_difference_as_percent_of_the_mean_size": 1.7, "mean_absolute_difference_in_changes_between_members_as_percent_of_their_mean_size": 6.7}}}, {"quantity": "the excess energy over the bulk and any surplus element, for the nominal surface, as a mean of both faces, in J/m²", "methods_and_checks": ["Plane-wave DFT in VASP, for perfect, free-standing cuts through the crystal, relaxed in r²SCAN in their shortest repeat, and scaled to each other method's lattice. PBEsol+SOC has spin–orbit coupling. Sizes are nominal. The ballistic conductance counts the open channels at 300 K, and isn't a resistivity. It hasn't been checked against measurements."], "members": [{"member": "0.43 nm, of Mo6Si4", "r²SCAN": 1.63, "PBEsol": 1.75, "RPBE": 1.38}, {"member": "0.78 nm, of Mo12Si6", "r²SCAN": 1.68, "PBEsol": 1.81, "RPBE": 1.43}, {"member": "1.12 nm, of Mo18Si8", "r²SCAN": 1.69, "PBEsol": 1.82, "RPBE": 1.44}], "agreement": {"margin": 0.03, "all methods": {"on_each_member's_sign": {"agree": 3, "disagree": 0}, "on_each_pair's_order": {"agree": 2, "disagree": 0, "too_close_to_tell": 1}}, "PBEsol against r²SCAN": {"on_each_member's_sign": {"agree": 3, "disagree": 0}, "on_each_pair's_order": {"agree": 2, "disagree": 0, "too_close_to_tell": 1}, "mean_difference": 0.127, "mean_absolute_difference_as_percent_of_the_mean_size": 7.6, "mean_absolute_difference_in_changes_between_members_as_percent_of_their_mean_size": 16.7}, "RPBE against r²SCAN": {"on_each_member's_sign": {"agree": 3, "disagree": 0}, "on_each_pair's_order": {"agree": 2, "disagree": 0, "too_close_to_tell": 1}, "mean_difference": -0.25, "mean_absolute_difference_as_percent_of_the_mean_size": 15.0, "mean_absolute_difference_in_changes_between_members_as_percent_of_their_mean_size": 0.0}}}]}